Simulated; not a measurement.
{"material": "Fm-3m NiSi₂(110) on Pn-3m SiC₂N₄(110)", "family": "metals on semiconductors and insulators", "design": {"substrate": "SiC2N4", "film": "NiSi2", "fit": 1}, "method": "One abrupt interface between two stoichiometric slabs in vacuum, at 0 K, with the film strained to the substrate. Indices are on the axes of each space group's standard setting. Each crystal was relaxed beforehand in r²SCAN+rVV10 in VASP. The learned potential PET-MAD ranked its faces and endings, and with D3 chose the arrangement, and but for magnetic metals and some other magnets set the film's thinning and inner displacements and each slab's far face, which DFT holds as they are. r²SCAN+rVV10 in our DFT code (PAW, 480 eV, dipole correction) relaxed up to 6 Å on each side of the interface, and the same atoms of each slab alone, for up to three pairs of endings. The values are those of the pair with the highest work of separation less the cost of its two cuts, which is the potential's less what the bare slabs gain in DFT. Band edges are those of the unstrained bulk crystals in HSE06, plus any spin–orbit shift from r²SCAN in VASP, lined up by the atoms' potentials in each slab's middle, and followed to the interface along any field there.", "check_against_measurements": {"summary": "The barriers were compared with published measurements on 249 pairs, whatever face was measured and with a pair's two barriers related by its measured gap, and were 0.45 eV off for electrons and 0.53 for holes (root mean square), with the largest misses on wide gaps. Their differences between two substrates under one metal beat predicting none, though for electrons only narrowly without the gaps of over 5 eV, but those between two metals on one substrate didn't: they were 0.44 eV off against 0.38, though 70% of those measured at 0.2 eV or more had the right sign. The works were compared with those of 62 pairs, mostly from liquid drops on ceramics or glass and then raised by 28% (the median by which the solid metals' calculated surface energies exceed their liquids' measured surface tensions), and were 0.76 J/m² too high on average, most of all on nitrides, SiC and diamond, and their differences were worse than predicting none (1.04 against 0.54 J/m²). The dipole is unchecked. Where two metals' barriers were calculated to differ by 0.65 eV or more, the measured difference was typically a third of that, so a ranking of metals is the calculation's, and may not hold in real contacts. The 25 electron barriers that were calculated at 0.6 eV or less, with 1.5 eV or more for holes, were 0.5 eV too low on average. About a fifth of the library was added after this comparison: most of its magnets, ordered alloys and semimetals, every crystal of over 24 atoms, and those with Pr, Nd or a noble gas. Eleven electron barriers with those metals, seven of them Cr's, were then 0.77 eV off, or 0.43 without Cr on BN, which was 2.2 eV too low. Three more were stopped unfinished.", "properties": {"electron barrier": {"bar": "missed, with an error in a change of substrate of 0.63 eV, against a bar of 0.40 and 1.31 for predicting no change", "least_change_taken_as_resolved": "0.65 eV"}, "hole barrier": {"bar": "missed, with an error in a change of substrate of 0.80 eV, against a bar of 0.40 and 1.71 for predicting no change", "least_change_taken_as_resolved": "0.8 eV"}}, "failed": {"a barrier's change between two metals on one substrate": "an error of 0.44 eV, against a bar of 0.40 and 0.38 for predicting no change", "work of separation": "an error in a change of 1.04 J/m², against a bar of 0.45 and 0.54 for predicting no change"}}, "known_limit": "Against measurements of liquid metals on crystals with a gap, this method's works of separation did worse than predicting no change. They are those of ideal, clean faces, and can be many times the measured ones, above all on diamond, SiC and nitrides.", "warnings": ["Nothing tests how far the two crystals would react in time, or whether this interface could be grown. Other faces, endings or oxygen contents can give very different values."], "caution": "Some of these results are doubtful; see the notes after them.", "substrate": {"formula": "SiC2N4", "space_group": "Pn-3m", "lattice_lengths_A": [6.639, 6.639, 6.639], "face": "(110)", "cells_in_the_ending": 1, "outer_planes_before_relaxing": "N, C at 1.0 Å, N at 2.0 Å (the cut goes through a plane of N₂, and leaves it partly filled, with N)", "on_the_relaxed_bare_face": "each element's outermost atom lies at a depth of 0.0 Å for N, 0.0 Å for C and 0.7 Å for Si", "hse06_gap_eV": 5.56, "r2scan_rvv10_gap_without_spin_orbit_coupling_eV": 4.79, "spin_orbit_coupling_included": false, "bare_ionisation_energy_eV": 7.19, "bare_electron_affinity_eV": 1.62}, "film": {"formula": "NiSi2", "space_group": "Fm-3m", "lattice_lengths_A": [5.375, 5.375, 5.375], "face": "(110)", "cells_in_the_ending": 1, "outer_planes_before_relaxing": "NiSi₂, NiSi₂ at 1.9 Å", "on_the_relaxed_bare_face": "each element's outermost atom lies at a depth of 0.0 Å for Si and 0.1 Å for Ni", "note": "The lattice lengths are the unstrained crystal's, and the bare levels the strained film's.", "bare_work_function_eV": 4.76}, "fit": "3 cells of NiSi₂(110) on 1 of SiC₂N₄(110), with [1-1-2] along [001], in 62.3 Å² and 119 atoms; the film is strained by +0.9% and +0.9% in the plane and −0.4% along its normal", "values": {"electron_barrier_eV": 2.76, "hole_barrier_eV": 2.8, "work_of_separation_J_per_m2": 0.64, "shortest_distance_across_A": 1.87, "interface_dipole_eV": 0.37}, "standard_errors": {"electron_barrier_eV": 0.09, "hole_barrier_eV": 0.09, "interface_dipole_eV": 0.09}, "definitions": {"electron_barrier_eV": "The substrate's conduction edge less the Fermi level.", "hole_barrier_eV": "The Fermi level less the substrate's valence edge.", "work_of_separation_J_per_m2": "The energy to part the interface into two relaxed slabs, with the film still strained.", "shortest_distance_across_A": "The shortest distance between an atom of the substrate and one of the film.", "interface_dipole_eV": "How far joining raises the film's levels against the substrate's, from where a common vacuum level puts them.", "standard_errors": "Rough allowances for tied endings, a field in a slab, charge in r²SCAN's bands or a semimetal's gap on the k-mesh. They aren't statistical, and leave out the method's own error."}, "search": ["the learned potential PET-MAD, with D3's dispersion, relaxed 32 placings, and has a work of separation of 0.72 J/m² for this one", "SiC₂N₄ ends, before relaxing and in one cell of its face, in N, C at 1.0 Å, N at 2.0 Å (the cut goes through a plane of N₂, and leaves it partly filled, with N)", "NiSi₂ ends, before relaxing and in one cell of its face, in NiSi₂, NiSi₂ at 1.9 Å"], "other_endings": [], "bonding": "shortest distance across 1.87 Å (Si–N, the film's atom first); contacts within 1.17 times their covalent radii and 0.7 Å of both atoms' shortest: Si–N 3.2 per nm² at 1.87–1.92 Å, Si–Si 1.6 per nm² at 2.36 Å", "structure": {"cell_A": [[6.639, 0.0, 0.0], [0.0, 9.39, 0.0], [0.0, 0.0, 44.8]], "symbols": "N C N Si Si C C N N N N N N C C N N Si Si C C N N N N N N C C N N Si Si C C N N N N N N C C N N Si Si C C N N N N N C N Ni Si Si Ni Si Si Ni Si Si Ni Si Si Ni Si Si Ni Si Si Ni Si Si Ni Si Si Ni Si Si Ni Si Si Ni Si Si Ni Si Si Ni Si Si Ni Si Si Ni Si Si Ni Si Si Ni Si Si Ni Si Si Ni Si Si Ni Si Si Ni Si Si", "substrate_atoms": 56, "positions_from_the_learned_potential_A": [[1.83, 4.97, 6.94], [1.46, 5.06, 8.05], [1.13, 5.14, 9.28], [6.59, 5.15, 10.38], [3.69, 0.44, 10.91], [4.73, 7.36, 10.51], [5.07, 2.67, 10.28], [3.88, 8.24, 10.76], [5.46, 6.46, 10.3], [4.66, 1.5, 10.16], [5.55, 3.74, 10.35], [2.43, 1.0, 11.81], [0.52, 5.23, 11.97], [1.7, 0.45, 12.64], [1.46, 4.98, 12.7], [0.97, 0.0, 13.44], [2.35, 4.69, 13.44], [0.0, 0.0, 14.81], [3.32, 4.69, 14.81], [4.98, 2.35, 14.81], [4.98, 7.04, 14.81], [4.29, 3.33, 14.81], [5.67, 1.37, 14.81], [4.29, 6.06, 14.81], [5.67, 8.02, 14.81], [2.35, 4.69, 16.18], [0.97, 0.0, 16.18], [1.66, 4.69, 17.16], [1.66, 0.0, 17.16], [0.97, 4.69, 18.14], [2.35, 0.0, 18.14], [0.0, 4.69, 19.51], [3.32, 0.0, 19.51], [4.98, 7.04, 19.51], [4.98, 2.35, 19.51], [4.29, 8.02, 19.51], [5.67, 6.06, 19.51], [4.29, 1.37, 19.51], [5.67, 3.33, 19.51], [2.28, 0.03, 20.86], [0.97, 4.7, 20.9], [1.1, 9.26, 21.02], [1.42, 4.62, 22.01], [6.54, 9.13, 21.2], [1.86, 4.59, 23.15], [5.86, 8.67, 22.68], [3.24, 4.04, 23.97], [4.13, 1.41, 23.37], [4.94, 6.02, 23.1], [3.49, 2.41, 23.55], [4.67, 0.34, 23.21], [4.61, 4.9, 23.4], [5.32, 7.1, 22.73], [0.57, 8.8, 23.75], [1.22, 9.32, 24.58], [1.85, 0.49, 25.5], [5.24, 0.59, 37.75], [0.88, 1.32, 37.86], [2.97, 9.24, 37.86], [1.92, 0.58, 35.83], [1.9, 7.63, 35.98], [6.36, 9.18, 35.98], [5.24, 0.58, 34.05], [0.79, 1.38, 34.04], [3.05, 9.17, 34.04], [1.92, 0.58, 32.17], [1.91, 7.63, 32.17], [6.35, 9.18, 32.17], [5.23, 0.59, 30.29], [0.79, 1.37, 30.3], [3.05, 9.17, 30.31], [1.93, 0.58, 28.5], [1.9, 7.61, 28.39], [6.37, 9.12, 28.42], [5.24, 0.54, 26.68], [0.73, 1.43, 26.67], [3.12, 9.1, 26.62], [0.82, 3.72, 37.75], [3.09, 4.45, 37.86], [5.18, 2.98, 37.86], [4.13, 3.71, 35.83], [4.12, 1.37, 35.98], [1.93, 2.92, 35.98], [0.81, 3.71, 34.05], [3.0, 4.51, 34.04], [5.26, 2.91, 34.04], [4.13, 3.71, 32.17], [4.12, 1.37, 32.17], [1.92, 2.92, 32.17], [0.8, 3.7, 30.3], [3.01, 4.5, 30.27], [5.24, 2.93, 30.27], [4.1, 3.73, 28.41], [4.11, 1.41, 28.39], [1.94, 2.93, 28.38], [0.76, 3.72, 26.64], [2.99, 4.47, 26.33], [5.23, 2.9, 26.48], [3.03, 6.85, 37.75], [5.3, 7.58, 37.86], [0.75, 6.11, 37.86], [6.34, 6.84, 35.83], [6.33, 4.5, 35.98], [4.15, 6.05, 35.98], [3.02, 6.84, 34.05], [5.22, 7.64, 34.04], [0.83, 6.04, 34.04], [6.34, 6.84, 32.17], [6.33, 4.5, 32.17], [4.14, 6.05, 32.17], [3.03, 6.84, 30.3], [5.22, 7.63, 30.31], [0.84, 6.03, 30.32], [6.37, 6.82, 28.53], [6.31, 4.5, 28.39], [4.18, 6.07, 28.38], [3.05, 6.81, 26.63], [5.32, 7.54, 26.48], [0.8, 6.08, 26.49]], "relaxed_positions_A": [[1.83, 4.97, 6.94], [1.46, 5.06, 8.05], [1.13, 5.14, 9.28], [6.59, 5.15, 10.38], [3.69, 0.44, 10.91], [4.73, 7.36, 10.51], [5.07, 2.67, 10.28], [3.88, 8.24, 10.76], [5.46, 6.46, 10.3], [4.66, 1.5, 10.16], [5.55, 3.74, 10.35], [2.43, 1.0, 11.81], [0.52, 5.23, 11.97], [1.7, 0.45, 12.64], [1.46, 4.98, 12.7], [0.97, 0.0, 13.44], [2.35, 4.69, 13.44], [0.0, 0.0, 14.81], [3.32, 4.69, 14.81], [4.98, 2.35, 14.81], [4.98, 7.04, 14.81], [4.29, 3.33, 14.81], [5.67, 1.37, 14.81], [4.29, 6.06, 14.81], [5.67, 8.02, 14.81], [2.35, 4.69, 16.18], [0.97, 0.0, 16.18], [1.66, 4.69, 17.16], [1.66, 0.0, 17.16], [0.97, 4.69, 18.14], [2.35, 0.0, 18.14], [0.0, 4.69, 19.51], [3.32, 0.0, 19.51], [4.98, 7.04, 19.51], [4.98, 2.35, 19.51], [4.29, 8.02, 19.51], [5.67, 6.06, 19.51], [4.29, 1.37, 19.51], [5.67, 3.33, 19.51], [2.28, 0.05, 20.84], [0.97, 4.72, 20.88], [1.09, 9.3, 21.03], [1.42, 4.63, 22.0], [6.54, 9.2, 21.24], [1.86, 4.59, 23.13], [5.83, 8.7, 22.71], [3.24, 4.08, 24.03], [4.11, 1.44, 23.35], [4.91, 6.07, 23.04], [3.51, 2.47, 23.51], [4.62, 0.35, 23.19], [4.57, 4.96, 23.39], [5.29, 7.13, 22.61], [0.52, 8.78, 23.81], [1.23, 9.3, 24.59], [1.88, 0.48, 25.49], [5.24, 0.55, 37.75], [0.87, 1.29, 37.86], [2.96, 9.21, 37.86], [1.91, 0.55, 35.83], [1.9, 7.6, 35.98], [6.35, 9.14, 35.98], [5.23, 0.55, 34.05], [0.78, 1.34, 34.04], [3.04, 9.14, 34.04], [1.91, 0.55, 32.17], [1.9, 7.6, 32.17], [6.35, 9.15, 32.17], [5.23, 0.56, 30.28], [0.79, 1.34, 30.31], [3.03, 9.15, 30.31], [1.92, 0.54, 28.5], [1.9, 7.57, 28.38], [6.37, 9.1, 28.4], [5.24, 0.52, 26.67], [0.71, 1.4, 26.7], [3.12, 9.07, 26.65], [0.81, 3.68, 37.75], [3.08, 4.42, 37.86], [5.17, 2.95, 37.86], [4.12, 3.68, 35.83], [4.11, 1.34, 35.98], [1.93, 2.89, 35.98], [0.8, 3.68, 34.05], [3.0, 4.47, 34.04], [5.25, 2.88, 34.04], [4.12, 3.68, 32.17], [4.12, 1.34, 32.17], [1.92, 2.89, 32.17], [0.79, 3.67, 30.28], [3.01, 4.48, 30.26], [5.22, 2.91, 30.26], [4.06, 3.71, 28.37], [4.1, 1.37, 28.38], [1.92, 2.88, 28.37], [0.76, 3.68, 26.64], [2.93, 4.46, 26.34], [5.23, 2.87, 26.47], [3.02, 6.81, 37.75], [5.3, 7.55, 37.86], [0.75, 6.08, 37.86], [6.34, 6.81, 35.83], [6.32, 4.47, 35.98], [4.14, 6.02, 35.98], [3.02, 6.81, 34.05], [5.21, 7.6, 34.04], [0.83, 6.01, 34.04], [6.34, 6.81, 32.17], [6.33, 4.47, 32.17], [4.13, 6.02, 32.17], [3.03, 6.81, 30.3], [5.23, 7.6, 30.3], [0.83, 6.0, 30.31], [6.37, 6.79, 28.49], [6.27, 4.47, 28.38], [4.17, 6.05, 28.37], [3.04, 6.78, 26.61], [5.28, 7.51, 26.45], [0.81, 6.05, 26.42]], "largest_force_eV_per_A": 0.03}, "notes_on_the_results": {"warnings": ["The slab of SiC₂N₄ carries a field, by which its levels are put 0.58 eV higher at the interface than in its middle. The values are less sure for that.", "Alone, the slab of SiC₂N₄ has states deep in its gap, as a face that isn't fully reconstructed does. Its bare levels, the dipole and the work may therefore be far from a real surface's, and so may the line-up where the crystals hardly bond.", "The joined cell has rearranged, moving an atom of N in SiC₂N₄ by 2.1 Å, and another search could end elsewhere.", "Alone, the slab of SiC₂N₄ has rearranged, moving an atom of N by 3.6 Å. Its bare levels are that slab's, and the work is measured against it.", "In the joined cell, through much of the slab of SiC₂N₄, some distances between neighbours have changed by about 0.9 Å beyond any strain, so it may no longer have the structure that is named."]}, "run_times": ["structure search with the learned potential PET-MAD and D3 (119 atoms): 543 s on 16 vCPUs (AMD EPYC).", "r²SCAN+rVV10 potentials and edges of a bulk crystal in our DFT code (14 atoms): 5 s on 16 vCPUs (AMD EPYC).", "HSE06 band edges of a bulk crystal in our DFT code (14 atoms): 7 s on 16 vCPUs (AMD EPYC).", "r²SCAN+rVV10 relaxation of a slab in our DFT code, 4 runs (56 to 119 atoms): 70 to 259 s each on 16 vCPUs (AMD EPYC, Intel Xeon).", "r²SCAN+rVV10 single point of a slab in our DFT code, 3 runs (56 to 119 atoms): 73 to 237 s each on 16 vCPUs (AMD EPYC, Intel Xeon)."]}